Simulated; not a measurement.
{"formula": "Ra3MgTa2O9", "space_group": "P-3m1", "property": "orbital make-up of the electronic states", "method": {"name": "r²SCAN, with Löwdin's projections of the states", "program": "our DFT code", "known_error": "In our tests on 61 crystals, our DFT code and VASP agreed within 0.05 eV on a centre and 1 point on a share nine times in ten, but another choice of orbitals often changes a share by 10 to 60% of itself, and typically moves a centre by 0.1 eV, or by 0.3 for an early metal's d and 0.7 for a metal's p."}, "notes": ["Our DFT code projects the states on free atoms' orbitals, made orthogonal by Löwdin's method, and our own script averages over energy, so counts and shares are approximate.", "A shell's centre is the mean energy of the middle 80% of its filled states, over all its element's atoms, and its marks are the means around their 10% and 90% points. Its count includes its share of the bonds, so a formally empty shell has one too.", "What a shell has below the lowest energy that is counted, as in the 2s bands of N, O and F, is left out, so its count can be short.", "Energies are from the valence-band top, and states are counted down to −12 eV. A shell may have gaps between its marks, so its centre is a mean and needn't be a level. Weight in a distant band can pull a mark far out, and the centre too.", "The shares of the highest filled and the lowest empty state are means over any states that are degenerate with them. Those within 0.3 eV can differ, since a flatter band nearby can outweigh that state.", "The rest of the states lies in shells that aren't named, such as most elements' outer s, or in no orbital, as between the atoms. Most metals' empty p shells aren't projected on, so their neighbours' counts and shares take in part of that weight.", "The empty d shell of Ra is projected on for the shares, and not for the counts.", "The d shell of Ra is wide enough to take in part of the neighbours' states, so its weight in the filled states can be too high.", "These states are calculated without spin–orbit coupling, which would split Ta 5d.", "The remaining notes are on the crystal's structure and ground state.", "Nearly all the compounds of Ra from which the hull is built are copies of like elements' compounds, so a missing competing phase is likelier than usual.", "In a wide-gap oxide of Ti, V, Nb, Ta, Mo or W, the gap in r²SCAN is typically 0 to 15% below the measured edge of absorption, by our tests.", "With spin–orbit coupling a gap in r²SCAN is usually too narrow, so it needn't be nearer the real one than the gap without."], "values": {"filled_shells": {"Ta 5d": {"electrons_per_atom": 2.4, "centre_eV": -3.06, "lower_mark_eV": -5.4, "upper_mark_eV": -2.0}, "O 2p": {"electrons_per_atom": 5.1, "centre_eV": -1.74, "lower_mark_eV": -3.9, "upper_mark_eV": -0.3}}, "shares_within_0.3_eV_of_the_valence_band_top_percent": {"O 2p": 95, "Ra 6d": 1, "the rest": 3}, "shares_within_0.3_eV_of_the_conduction_band_bottom_percent": {"Ta 5d": 73, "O 2p": 15, "Ra 6d": 7, "the rest": 5}, "shares_of_the_highest_filled_state_percent": {"O 2p": 99, "the rest": 1}, "shares_of_the_lowest_empty_state_percent": {"Ta 5d": 71, "O 2p": 15, "Ra 6d": 8, "the rest": 7}}, "structure": {"cell": {"a": 5.863, "c": 7.201}, "sites": [["Ra", "1a", 0, 0, 0], ["Ra", "2d", "1/3", "2/3", 0.3357], ["Mg", "1b", 0, 0, 0.5], ["Ta", "2d", "1/3", "2/3", 0.8242], ["O", "3e", 0.5, 0, 0], ["O", "6i", 0.1738, 0.8262, 0.6774]], "relaxed_in": "r²SCAN", "starting_structure": "a guess, made by putting other elements into another crystal's structure, with its cell estimated from like compounds, by learned potentials and a fit to DFT's volumes"}, "ground_state": {"method": "r²SCAN", "program": "our DFT code", "energy_above_hull_meV_per_atom": 0, "magnetic_order": "none"}, "run_times": {"this_property": ["Our DFT code, r²SCAN single point with density of states, 2 runs (15 atoms, 100 k-points, 968-point k-mesh for the density of states): 19 to 25 s each on 16 vCPUs (Intel Xeon).", "Of these, the runs added for the analysis of the shells (methods run: r²SCAN) used 5.1 vCPU-minutes.", "Of these, the runs added for the analysis of the band edges (methods run: r²SCAN) used 6.7 vCPU-minutes.", "A calculation may also rest on runs that weren't added for it."]}}